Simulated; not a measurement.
{"formula": "CsAg2TaS4", "space_group": "Ama2", "property": "Bader charges", "method": {"name": "r²SCAN+rVV10, with Bader's analysis of the density", "program": "our DFT code", "known_error": "In our tests on over 100 crystals, our DFT code's and VASP's mean charges of an element differed by 0.01 e in the median, and by about 0.3 e at most, in perchlorates, where our DFT code's match a calculation with all the electrons."}, "notes": ["Sites are numbered by element in the order of the structure's list, and are given only where an element's atoms differ by 0.05 e or more.", "A Bader charge is not an oxidation state: in a salt it's usually smaller, and in an alloy it also counts how the atoms share the space.", "Our own script averages the atoms' charges, and gives any maximum of the density on a bond between two like atoms of a non-metal or metalloid to those atoms.", "The values leave out spin–orbit coupling.", "The remaining notes are on the crystal's structure and ground state.", "r²SCAN+rVV10 puts Cu's and Ag's filled d levels too high, so such a compound's gap is typically 0.6 to 1.1 eV too narrow, and can close."], "structure": {"cell": {"a": 7.829, "b": 19.277, "c": 5.968}, "sites": [["Cs", "4b", 0.25, 0.1771, 0], ["Ag", "4a", 0, 0, 0.3146], ["Ag", "4b", 0.25, 0.3863, 0.2527], ["Ta", "4b", 0.25, 0.3843, 0.752], ["S", "4b", 0.25, 0.2883, 0.5319], ["S", "4b", 0.25, 0.4848, 0.5348], ["S", "8c", 0.0073, 0.3797, 0.9726]], "relaxed_in": "r²SCAN+rVV10", "starting_structure": "a guess, made by putting other elements into another crystal's structure, and relaxing or resizing it with learned potentials"}, "values": {"mean_charges_e": {"Cs": 0.86, "Ag": 0.36, "Ta": 1.98, "S": -0.89}, "charges_of_unlike_sites_e": {"S1": -0.94, "S2": -0.85, "S3": -0.88}, "mean_basin_volumes_Å3": {"Cs": 39.3, "Ag": 22.2, "Ta": 13.7, "S": 31.9}}, "ground_state": {"method": "r²SCAN+rVV10", "program": "our DFT code", "energy_above_hull_meV_per_atom": 0, "magnetic_order": "none"}, "run_times": {"this_property": ["Our DFT code, r²SCAN+rVV10 single point with Bader charges (16 atoms, 120 k-points): 29 s on 16 vCPUs (Intel Xeon)."]}}